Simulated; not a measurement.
{"formula": "La5Ag2C2", "space_group": "Pbam", "property": "orbital make-up of the electronic states", "method": {"name": "r²SCAN, with Löwdin's projections of the states", "program": "our DFT code", "known_error": "In our tests on 61 crystals, our DFT code and VASP agreed within 0.05 eV on a centre and 1 point on a share nine times in ten, but another choice of orbitals often changes a share by 10 to 60% of itself, and typically moves a centre by 0.1 eV, or by 0.3 for an early metal's d and 0.7 for a metal's p."}, "notes": ["Our DFT code projects the states on free atoms' orbitals, made orthogonal by Löwdin's method, and our own script averages over energy, so counts and shares are approximate.", "A shell's centre is the mean energy of the middle 80% of its filled states, over all its element's atoms, and its marks are the means around their 10% and 90% points. Its count includes its share of the bonds, so a formally empty shell has one too.", "Energies are from the Fermi level, and states are counted down to −12 eV, or −17 for La 5d and C 2p. A shell may have gaps between its marks, so its centre is a mean and needn't be a level. Weight in a distant band can pull a mark far out, and the centre too.", "Densities of states are of both spins, and are converged to about 5%, except beside narrow peaks and in dips. Those at the Fermi level are averaged over about 0.1 eV, so beside a steep edge they take in its tail.", "The rest of the states lies in shells that aren't named, such as most elements' outer s, or in no orbital, as between the atoms. Most metals' empty p shells aren't projected on, so their neighbours' counts and shares take in part of that weight.", "The d shell of La is wide enough to take in part of the neighbours' states, so its weight in the filled states and at the Fermi level can be too high.", "The f shell of La is empty in the free atom, so its count is mixed in from other states, and its weight in the filled states and at the Fermi level depends much on the projection.", "The remaining notes are on the crystal's structure and ground state.", "r²SCAN can give a metal moments that are too large, or that the real one lacks, and can choose the wrong order."], "caution": "The crystal's structure or ground state is in some doubt; see the notes after the results.", "structure": {"cell": {"a": 9.088, "b": 13.386, "c": 4.036}, "sites": [["La", "2a", 0, 0, 0], ["La", "4g", 0.165, 0.2982, 0], ["La", "4h", 0.1559, 0.5607, 0.5], ["Ag", "4h", 0.0495, 0.824, 0.5], ["C", "4g", 0.0394, 0.4557, 0]], "relaxed_in": "r²SCAN", "starting_structure": "a guess, made by putting other elements into another crystal's structure, and relaxing or resizing it with learned potentials"}, "values": {"filled_shells": {"La 5d": {"electrons_per_atom": 2.1, "centre_eV": -1.52, "lower_mark_eV": -5.0, "upper_mark_eV": -0.2}, "La 4f": {"electrons_per_atom": 0.1, "centre_eV": -1.56, "lower_mark_eV": -5.2, "upper_mark_eV": -0.1}, "Ag 4d": {"electrons_per_atom": 9.7, "centre_eV": -5.03, "lower_mark_eV": -5.2, "upper_mark_eV": -4.9}, "C 2p": {"electrons_per_atom": 3.0, "centre_eV": -3.6, "lower_mark_eV": -8.5, "upper_mark_eV": -0.8}}, "states_at_the_fermi_level_per_eV_per_atom": 0.77, "mean_states_per_eV_per_atom_in_ranges_from_the_fermi_level": {"−1.5 to 0 eV": 0.81, "−0.3 to 0 eV": 0.99, "0 to 0.3 eV": 0.69, "0 to 1.5 eV": 0.95}, "shares_at_the_fermi_level_percent": {"La 5d": 64, "C 2p": 8, "La 4f": 7, "Ag 4d": 1, "the rest": 19}, "states_at_the_fermi_level_per_eV_per_atom_of_its_element": {"La 5d": 0.88, "La 4f": 0.098, "Ag 4d": 0.043, "C 2p": 0.28}}, "ground_state": {"method": "r²SCAN", "program": "our DFT code", "energy_above_hull_meV_per_atom": 0, "magnetic_order": "ferromagnetic", "kind_of_order_is_decided_in_this_method": false}, "notes_on_the_results": {"notes": ["Within 1.5 eV of the Fermi level the density of states, per eV and atom and averaged over about 0.1 eV, is highest (1.37) at the upper end of that range. Within 1.5 eV of the Fermi level it is lowest (0.18) at the lower end of that range.", "The remaining notes are on the crystal's structure and ground state.", "The magnetic order is undecided, since the lowest states are too close to rank with confidence."]}, "run_times": {"this_property": ["Our DFT code, r²SCAN single point with density of states (18 atoms, 108 k-points, 640-point k-mesh for the density of states, spin-polarised): 2.4 min on 16 vCPUs (AMD EPYC)."]}}